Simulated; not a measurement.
{"property": "ideal shear strength", "host": "PtSi", "host_structure": "MnP-type", "load": "shear on (1 0 1) along [0 1 0]", "series": ["Ideal strengths of MnP-type PtSi", "The ideal strength of MnP-type crystals in shear on (1 0 1) along [0 1 0]"], "definition": "The crystal's (1 0 1) planes, whose normal is z, are sheared evenly towards [0 1 0], which is x, with its atoms and the other five stresses relaxed. The ideal strength is the first peak of the true stress against the engineering strain, along a path that keeps the cell's periodicity and the symmetry that the load leaves. It is an upper bound for a crystal with no defects, and real ones usually fail far below it.", "method": "r²SCAN, PBEsol and RPBE each relaxed the crystal and followed its own path, in VASP 6.6.1 (a patched build), in a cell of 8 atoms with 768 k-points and Methfessel–Paxton smearing of 0.2 eV. All values are from plane waves to 600 eV and the PAW datasets Pt_sv_GW and Si. Stresses were corrected for the basis's Pulay stress. An optimiser of ours relaxed whatever the load's symmetry leaves free, until what was left should change the stress by about 1% or 0.02 GPa, though a point, even the peak, can be some 6% high where the crystal is about to give way. The highest point was then nudged, within that symmetry, and relaxed again more tightly. A fall of under 2% or 0.12 GPa isn't counted as a peak. The peak is the highest calculated point, so its strain can be off by half a step, and its stress can be about 2% low. The runs had no spin, and at the highest stress a start from parallel moments found no lower state. There is no spin–orbit coupling, zero-point motion or temperature.", "known_errors": "On the cases calculated so far, the main method missed its check against published measurements, most of them taken from abstracts or at second hand: a crystal's lowest limit in shear differed from the stress at an indenter's first pop-in by 38% (1.9 GPa) at the median of 22 crystals, and was the higher in 12, and the order was right in 83% of the pairs whose measurements differ by over 30%. In a sample of cases, a finer k-mesh with less smearing moved most peaks by under 1%, but several metals' by up to 7%. Where a curve pauses, the mesh can also decide whether that pause counts as the first peak, and so change the value severalfold. Single points in a second code, our DFT code, on the same structures gave most peak stresses within 2%, and all over 1 GPa within 6%. A metal's first slope is less certain than its peak. ", "doubts": ["Some of these results are doubtful; see the notes after them."], "peak_stress_GPa": {"r2SCAN": 6.51, "PBEsol": 7.91, "RPBE": 5.61}, "agreement": "The methods span 2.3 GPa, or 34% of their mean size.", "strain_at_the_peak_percent": {"r2SCAN": 15.4, "PBEsol": 17.5, "RPBE": 15.8}, "how_the_path_ends": {"r2SCAN, PBEsol and RPBE": "The stress passes through a smooth peak."}, "earlier_instability": "Whether a distortion that the path forbids sets in earlier wasn't tested.", "unstrained_crystal": {"space_group": "Pnma (62)", "conventional_cell_to_which_the_indices_refer": {"r2SCAN": {"a_ang": 5.612, "b_ang": 3.61, "c_ang": 5.952}, "PBEsol": {"a_ang": 5.579, "b_ang": 3.609, "c_ang": 5.921}, "RPBE": {"a_ang": 5.686, "b_ang": 3.645, "c_ang": 6.021}}, "structure_r2SCAN": {"cell_ang": [[0.0, -3.85, 4.083], [3.61, 0.0, 0.0], [0.0, 4.33, 4.083]], "atoms_ang": ["Pt 0.903 0.866 0.764", "Pt 2.708 1.054 4.903", "Pt 2.708 -0.386 7.402", "Pt 0.903 -0.573 3.263", "Si 0.903 1.837 3.106", "Si 2.708 -0.882 1.652", "Si 2.708 -1.357 5.061", "Si 0.903 1.362 6.514"]}}, "path_r2SCAN": {"columns": ["strain_percent", "stress_GPa", "energy_meV_per_atom", "volume_change_percent", "strain_along_z_percent", "the_Pt–Si_bond_that_stretches_most_ang"], "rows": ["0.0 | 0.0 | 0.0 | 0.0 | 0.0 | 2.665", "1.4 | 0.94 | 0.6 | 0.0 | 0.0 | 2.695", "3.5 | 2.29 | 3.8 | 0.1 | 0.0 | 2.748", "7.0 | 4.24 | 14.7 | 0.4 | 0.0 | 2.861", "10.5 | 5.68 | 31.0 | 0.9 | 0.0 | 2.999", "12.2 | 6.16 | 40.7 | 1.3 | 0.1 | 3.071", "14.0 | 6.41 | 50.9 | 1.8 | 0.5 | 3.145", "15.4 | 6.51 | 59.3 | 2.2 | 0.9 | 3.199", "17.5 | 6.33 | 71.9 | 3.0 | 1.7 | 3.296", "21.0 | 3.4 | 86.3 | 4.5 | 5.9 | 3.628"]}, "path_PBEsol_strain_percent_and_stress_GPa": "0.0 0.0; 1.4 1.0; 3.5 2.47; 7.0 4.67; 10.5 6.42; 14.0 7.53; 15.8 7.81; 17.5 7.91; 19.2 7.82; 21.0 4.29", "path_RPBE_strain_percent_and_stress_GPa": "0.0 0.0; 1.4 0.82; 3.5 2.0; 7.0 3.7; 10.5 4.92; 14.0 5.51; 15.8 5.61; 17.5 5.57; 21.0 3.22", "at_the_highest_stress_r2SCAN": {"space_group": "P-1 (2)", "stresses_xx_yy_zz_yz_xz_xy_GPa_tension_positive": [-0.01, -0.02, 0.0, 0.0, 6.51, 0.01], "bonds_in_the_cell_with_their_lengths_unstrained_and_here_ang": ["2 Pt–Si: 2.66 to 3.20", "2 Pt–Si: 2.66 to 3.03", "1 Si–Si: 2.87 to 3.10", "2 Pt–Pt: 2.88 to 3.06", "2 Pt–Pt: 2.88 to 2.96", "1 Pt–Pt: 2.93 to 2.99", "1 Pt–Pt: 2.93 to 2.98", "12 more sets", "1 Pt–Pt: 2.93 to 2.82", "2 Pt–Si: 2.66 to 2.51", "1 Si–Si: 2.87 to 2.63"], "structure": {"cell_ang": [[0.94, -4.076, 4.118], [3.644, 0.0, 0.0], [0.278, 4.142, 4.118]], "atoms_ang": ["Pt 0.856 0.888 0.709", "Pt 3.410 0.765 4.980", "Pt 4.007 -0.822 7.527", "Pt 1.453 -0.699 3.255", "Si 1.233 1.695 3.088", "Si 3.219 -1.027 1.701", "Si 3.629 -1.629 5.148", "Si 1.643 1.093 6.534"]}}, "notes_on_the_results": {"doubts": ["In r²SCAN this structure is unstable, or nearly so, even with no load: its lowest phonon is 0.87i THz at Γ, and its stiffness's least eigenvalue 54 GPa. So the values are those of a crystal that may distort only as far as its cell and symmetry allow.", "The real crystal is stable. "]}, "run_times": ["r²SCAN relaxation of the crystal, in VASP (8 atoms): 4,678 s on 32 vCPUs (AMD EPYC).", "r²SCAN relaxations along the path, in VASP, 4 runs (8 atoms): 1,352 to 2,454 s each on 32 vCPUs (AMD EPYC).", "r²SCAN single point at the peak, and a trial of moments, in VASP (8 atoms): 812 s on 32 vCPUs (AMD EPYC).", "r²SCAN phonons and stiffness of the unstrained crystal, in VASP (32 atoms): 6,744 s on 32 vCPUs (AMD EPYC).", "PBEsol relaxation of the crystal, in VASP (8 atoms): 160 s on 32 vCPUs (AMD EPYC).", "PBEsol relaxations along the path, in VASP, 2 runs (8 atoms): 547 to 1,520 s each on 32 vCPUs (AMD EPYC).", "RPBE relaxation of the crystal, in VASP (8 atoms): 227 s on 32 vCPUs (AMD EPYC).", "RPBE relaxations along the path, in VASP, 3 runs (8 atoms): 376 to 1,461 s each on 32 vCPUs (AMD EPYC, Intel Xeon)."]}